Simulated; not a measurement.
{"formula": "Zr2Se3", "space_group": "Cc", "property": "plasma frequency and Fermi velocity", "method": {"name": "r²SCAN", "program": "The DFT code and BoltzTraP2 26.3.1", "known_error": "In our tests on 28 metals, its plasma frequencies missed the measured ones by 13% in the median and were mostly too high, most of all in the magnets Fe and FeSn, at 1.7 and 2.6 times the measured."}, "notes": ["BoltzTraP2 interpolated the bands from 951 irreducible k-points. The sums over the Fermi surface are at 300 K, without spin–orbit coupling. The plasma frequency is Drude's, unscreened. All electrons are taken to have one mean free path λ, which isn't calculated. Correlations that make electrons heavier are left out."], "values": {"plasma_frequency_eV": 2.79, "rms_fermi_velocity_1e5_m_per_s": 3.79, "resistivity_times_mean_free_path_1e-16_ohm_m2": 24.5, "lowest_plasma_frequency_eV": 1.11, "highest_plasma_frequency_eV": 3.41, "resistivity_times_mean_free_path_along_best_axis_1e-16_ohm_m2": 17.2, "resistivity_times_mean_free_path_along_worst_axis_1e-16_ohm_m2": 132}, "structure": {"cell": {"a": 11.299, "b": 6.522, "c": 13.244, "beta": 106.48}, "sites": [["Zr", "4a", 0, 0.0836, 0], ["Zr", "4a", 0.0909, 0.0844, 0.267], ["Zr", "4a", 0.1693, 0.4162, 0.5003], ["Zr", "4a", 0.3418, 0.0864, 0.0016], ["Se", "4a", 0.0483, 0.417, 0.1319], ["Se", "4a", 0.129, 0.2604, 0.8732], ["Se", "4a", 0.2126, 0.0825, 0.6276], ["Se", "4a", 0.2993, 0.2529, 0.3721], ["Se", "4a", 0.3795, 0.4162, 0.1322], ["Se", "4a", 0.4536, 0.2431, 0.8706]], "relaxed_in": "r²SCAN", "starting_structure": "a guess, made by putting other elements into another crystal's structure, and relaxing or resizing it with learned potentials"}, "ground_state": {"method": "r²SCAN", "program": "dft", "energy_above_hull_meV_per_atom": 0, "magnetic_order": "none"}, "notes_on_the_results": {"notes": ["The plasma frequency is 3.41 eV along b, 3.24 along a and 1.11 normal to the ab plane, with a root mean square of 2.79. On their own k-mesh, these sums have 0.49 states per eV and atom at the Fermi level.", "The resistivity times λ is 17.2 × 10⁻¹⁶ Ω m² along b, 17.6 along a and 132 normal to the ab plane, with a harmonic mean of 24.5."]}, "run_times": {"this_property": ["r²SCAN single point with band energies, 7 runs (20 atoms, 100 k-points): from 41 s (bands at 57 k-points) to 5.9 min (bands at 951 k-points) on 16 vCPUs (AMD EPYC), summing to 17 min.", "BoltzTraP2, band interpolation and Boltzmann transport, 4 runs (20 atoms): from 3 s (6 bands, 57 irreducible k-points) to 7 s (7 bands, 951 irreducible k-points) on 4 vCPUs (AMD EPYC), summing to 16 s.", "Together these used 4.7 vCPU-hours."]}}